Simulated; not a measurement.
{"property": "nucleation of a metal on a surface: a small cluster", "metal": "Rh", "atoms": 3, "substrate": "bare Si₀.₅Ge₀.₅(100), with buckled dimers (p(2×2))", "series": ["Rh clusters on bare Si₀.₅Ge₀.₅(100), with buckled dimers (p(2×2)), by the number of atoms", "Clusters of 3 atoms on bare Si₀.₅Ge₀.₅(100), with buckled dimers (p(2×2)), by the metal", "Clusters of 3 Rh atoms, by the substrate"], "slab": "The slab was cut from the bulk crystal, with 7 atomic layers and an H-capped back. The lowest 2 layers and their H are held. Its cell has 72 atoms. The alloy is one random arrangement, with each layer half Ge and every dimer Si–Ge, whereas Ge gathers at a real face.", "method": "Plane-wave PAW DFT, with a dipole correction, a 2×2 k-mesh shifted off Γ and 0.03 eV of Gaussian smearing, from which the energies are extrapolated to none. r²SCAN+rVV10 (cutoff 510 eV) chose the structures. PBEsol (510 eV) and rev-vdW-DF2 (510 eV) relaxed those again wherever they give a value, with no wider search. All are on r²SCAN+rVV10's lattice. In the DFT code each final energy had a search for lower electronic states with collinear spins, which doesn't try every magnetic order. There is no spin–orbit, zero-point or thermal term, and no vibrations were calculated. The free atom is in each method's lowest state, which needn't be the real atom's.", "search": "The learned potentials PET-MAD-S v1.6.0 and PET-OMat-S v1.0.0 (with D3) and a third one relaxed 594 random, grown and altered starts, some of them as deep as the lone adatom, and any that split or came within 4.3 Å of its periodic image was dropped. r²SCAN+rVV10 at 450 eV on a 1×1 k-mesh shifted off Γ began to relax 21 of their low structures, and went on with 4, of which 2 had the full settings. A potential also chose some of the relaxations' steps, but every structure here ends on DFT's own forces (at most 0.06 eV/Å, or 0.08 in the other relaxed methods). The lone adatom was relaxed from a structure that another search had found.", "definitions": "On the learned potentials most of this metal's clusters break bonds of this surface, so flat and heaped ones aren't compared. The energies are of the lowest structure that was met by relaxing clusters onto the surface, and include any reaction, so the binding against free atoms is only a lower bound. A positive binding is a gain.", "known_errors": "This method missed our own marks against measurements. In r²SCAN+rVV10, dimers' binding on metals had a median error of 47% (0.09 eV; always guessing the measured median gives 34%), too strong in 6 of 14, with the right sign in 10 of 11 changes over 0.1 eV. Lone atoms' binding, nearly all on metals, had a median error of 26% (0.53 eV; always guessing the measured median gives 15%), too strong in 21 of 26, with the right sign in 48 of 62 changes over 0.1 eV. Whether the flat cluster of six is the lower gave the observed wetting in 50 of 59 pairs, and wrongly said 'wets' in 9 and 'does not wet' in 0, while guessing that metals alone are wetted gets 50. No nitride, silica or passivated face was among these. A search of twice the effort from another seed, on 5 random pairs of this sort, ended over 0.1 eV lower for 3 of 10 structures and as much higher for 1 (by at most 0.6 eV, or 4% of that one's binding against free atoms).", "doubts": ["Some of these results are doubtful; see the notes after them."], "energies_eV": {"binding per atom, against lone adatoms": {"r²SCAN+rVV10": 0.5, "PBEsol": 0.53, "rev-vdW-DF2": 0.39}, "energy per atom over the bulk metal": {"r²SCAN+rVV10": -0.19, "PBEsol": -0.35, "rev-vdW-DF2": -0.23}, "binding per atom, against free atoms": {"r²SCAN+rVV10": 5.98, "PBEsol": 7.03, "rev-vdW-DF2": 6.34}}, "agreement_on_the_sign": {"binding per atom, against lone adatoms": "all 3 methods agree"}, "structures_in_r²SCAN+rVV10": {"surface_cell_ang": [[11.07, 0.0], [0.0, 11.07]], "lowest": {"shape": "planar", "distances_between_neighbours_ang": [3.04, 3.04], "each_atom's_nearest_in_the_slab_ang": ["Si 2.27, Si 2.28, Si 2.34, Si 2.43, Ge 2.45", "Si 2.33, Si 2.39, Ge 2.50, Ge 2.55, Si 2.62", "Si 2.31, Si 2.37, Ge 2.45, Ge 2.55, Si 2.56, Ge 2.59"], "heights_over_the_clean_slab's_highest_atom_but_H_ang": [-1.29, -1.1, -2.1], "slab_bonds_parted": {"Ge–Ge": 3, "Ge–Si": 3, "Si–Si": 3}, "largest_move_of_a_slab_atom_but_H_ang": 3.49, "bader_charge_e": -2.9, "atoms'_Hirshfeld_moments_muB": [0.0, 0.0, 0.0], "moment_of_the_cell_muB": 1.0, "highest_filled_and_lowest_empty_level_on_the_mesh_from_the_vacuum_eV": [-4.96, -4.73], "binding_within_the_cluster_lifted_off_and_frozen_eV": 2.78, "binding_of_that_frozen_cluster_to_the_slab_eV": 15.15, "distance_to_its_periodic_image_ang": 8.1, "atoms_from_its_middle_ang": ["Rh -1.12 1.15 0.20", "Rh -0.66 -1.84 0.40", "Rh 1.78 0.69 -0.60"], "nearest_slab_atoms_ang": ["Si -3.16 0.75 1.10", "Si -0.61 3.31 0.75", "Si -0.16 -0.31 -1.36", "Si 0.85 -3.59 0.70", "Si 1.87 -1.65 -0.24", "Si -2.45 2.40 -1.40", "Ge 1.67 1.28 -2.98", "Ge 0.55 -0.01 1.57", "Ge -2.85 -1.54 1.66", "Ge 3.01 2.76 -1.42", "Si 4.25 1.10 -0.06", "Ge -1.31 -4.48 -0.05", "Ge 3.05 -0.48 1.58", "Ge -2.71 -3.00 -1.49"]}}, "lone_adatom": {"binding_against_the_free_atom_eV": {"r²SCAN+rVV10": 5.48, "PBEsol": 6.5, "rev-vdW-DF2": 5.96}, "in_r²SCAN+rVV10": {"each_atom's_nearest_in_the_slab_ang": ["Si 2.28, Si 2.30, Si 2.40, Ge 2.41"], "heights_over_the_clean_slab's_highest_atom_but_H_ang": [-0.33], "slab_bonds_parted": {"Ge–Si": 3}, "largest_move_of_a_slab_atom_but_H_ang": 2.76, "bader_charge_e": -1.02, "atoms'_Hirshfeld_moments_muB": [0.0], "moment_of_the_cell_muB": 0.0, "work_function_eV": 4.68}}, "free_atom's_unpaired_electrons": {"r²SCAN+rVV10": 3.0, "PBEsol": 3.0, "rev-vdW-DF2": 3.0, "HSE06+D3(BJ)": 3.0}, "bulk_metal_cohesive_energy_eV": {"r²SCAN+rVV10": 5.79, "PBEsol": 6.67, "rev-vdW-DF2": 6.11}, "clean_slab_in_r²SCAN+rVV10": {"band_edges_from_the_vacuum_on_a_2x2_mesh_through_Gamma_eV": [-5.27, -4.82]}, "other_runs": "Those of the lone adatom, the clean slab and the other references are in this pair's record of two atoms, and each smaller cluster's in its own.", "notes_on_the_results": {"doubts": ["Under the lone adatom, a slab atom over 4.5 Å away moved by 0.6 Å, so its energy may include a change of the surface itself.", "Under the lowest cluster of 2, a slab atom over 4.5 Å away moved by 0.9 Å, so its energy may include a change of the surface itself.", "An atom of the lowest cluster of 2 lies 0.8 Å below the slab's highest atom but H, and so in the surface or a hollow of it.", "Under the lowest cluster, a slab atom over 4.5 Å away moved by 0.5 Å, so its energy may include a change of the surface itself.", "An atom of the lowest cluster lies 2.1 Å below the slab's highest atom but H, and so in the surface or a hollow of it.", "The cluster that the energies use lies wholly beneath the slab's top layer, so they say nothing of how the metal binds to this surface or wets it.", "No energy in PBEsol is given that would use r²SCAN+rVV10's lowest cluster of 2. ", "On the learned potentials, bonds of the slab parted under 94% of the clusters of four that were let down on it. Such structures are many, so a lower one may well have been missed, for the lone adatom too.", "The program questioned the state or energy of the lone adatom in HSE06+D3(BJ) (dispersion_reference_change), the lowest cluster of 2 in HSE06+D3(BJ) (dispersion_reference_change) and the clean slab in HSE06+D3(BJ) (dispersion_reference_change)."]}, "run_times": ["relaxations with a learned potential, and not DFT, 2 runs (75 atoms): 9 to 16 s each on one shared H100.", "search for a cluster's structures on the learned potential PET-MAD-S v1.6.0 (75 atoms): 977 s on 8 vCPUs (Intel Xeon).", "search for a cluster's structures on the learned potential PET-OMat-S v1.0.0 (75 atoms): 841 s on 8 vCPUs (Intel Xeon).", "r²SCAN+rVV10 points of a first look at a cluster, in the DFT code, 6 runs (75 atoms): 118 to 459 s each on 8 vCPUs (AMD EPYC, Intel Xeon).", "r²SCAN+rVV10 points of a first look at a cluster (first steps chosen on PET-MAD-S v1.6.0, corrected to them), in the DFT code, 4 runs (75 atoms): 129 to 497 s each on 8 vCPUs (AMD EPYC, AMD EPYC 9755, Intel Xeon).", "r²SCAN+rVV10 points of a first look at a cluster (first steps chosen on PET-OMat-S v1.0.0, corrected to them), in the DFT code, 3 runs (75 atoms): 185 to 413 s each on 8 vCPUs (AMD EPYC, Intel Xeon).", "r²SCAN+rVV10 points that relax a cluster (first steps chosen on PET-OMat-S v1.0.0, corrected to them), in the DFT code (75 atoms): 250 s on 8 vCPUs (Intel Xeon).", "r²SCAN+rVV10 points that relax a cluster (first steps chosen on PET-MAD-S v1.6.0, corrected to them), in the DFT code, 2 runs (75 atoms): 371 to 527 s each on 8 vCPUs (AMD EPYC 9755, Intel Xeon).", "r²SCAN+rVV10 points that relax a cluster, with the search for lower states (first steps chosen on PET-OMat-S v1.0.0, corrected to them), in the DFT code (75 atoms): 840 s on 16 vCPUs (Intel Xeon).", "search for a cluster's structures at the lone adatom's depth, on the learned potential PET-MAD-S v1.6.0, 3 runs (75 atoms): 90 to 199 s each on 16 vCPUs (AMD EPYC, Intel Xeon).", "search for a cluster's structures at the lone adatom's depth, on the learned potential PET-OMat-S v1.0.0, 3 runs (75 atoms): 73 to 146 s each on 16 vCPUs (AMD EPYC, Intel Xeon).", "r²SCAN+rVV10 points of a first look at a cluster (first steps chosen on PET-MAD-S v1.6.0, corrected to them), in the DFT code, 4 runs (75 atoms): 21 to 30 s each on one H100.", "r²SCAN+rVV10 points of a first look at a cluster (first steps chosen on PET-OMat-S v1.0.0, corrected to them), in the DFT code, 4 runs (75 atoms): 21 to 30 s each on one H100.", "r²SCAN+rVV10 points that relax a cluster (first steps chosen on PET-OMat-S v1.0.0, corrected to them), in the DFT code (75 atoms): 20 s on one H100.", "r²SCAN+rVV10 points that relax a cluster, with the search for lower states (first steps chosen on PET-OMat-S v1.0.0, corrected to them), in the DFT code (75 atoms): 66 s on one H100.", "PBEsol points that relax a cluster, with the search for lower states (first steps chosen on PET-OMat-S v1.0.0, corrected to them), in the DFT code (75 atoms): 452 s on 16 vCPUs (AMD EPYC).", "rev-vdW-DF2 points that relax a cluster, with the search for lower states (first steps chosen on PET-OMat-S v1.0.0, corrected to them), in the DFT code (75 atoms): 275 s on 16 vCPUs (AMD EPYC).", "r²SCAN+rVV10 single points of a cluster lifted off its slab, with the search for lower states, in the DFT code (3 atoms): 1,003 s on 8 vCPUs (AMD EPYC 9755)."]}